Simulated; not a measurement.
{"formula": "SrMgPd5P2", "space_group": "P4/mmm", "property": "Bader charges", "method": {"name": "r²SCAN, with Bader's analysis of the density", "program": "our DFT code", "known_error": "In our tests on over 100 crystals, our DFT code's and VASP's mean charges of an element differed by 0.01 e in the median, and by about 0.3 e at most, in perchlorates, where our DFT code's match a calculation with all the electrons."}, "notes": ["Sites are numbered by element in the order of the structure's list, and are given only where an element's atoms differ by 0.05 e or more.", "A Bader charge is not an oxidation state: in a salt it's usually smaller, and in an alloy it also counts how the atoms share the space.", "Our own script averages the atoms' charges, and gives any maximum of the density on a bond between two like atoms of a non-metal or metalloid to those atoms.", "Electrons between the atoms, as in an electride, count as an atom's unless the density has a maximum there."], "values": {"mean_charges_e": {"Sr": 1.4, "Mg": 1.6, "Pd": -0.44, "P": -0.39}, "charges_of_unlike_sites_e": {"Pd1": -0.5, "Pd2": -0.43}, "mean_basin_volumes_Å3": {"Sr": 15.9, "Mg": 5.7, "Pd": 18.5, "P": 16.4}}, "structure": {"cell": {"a": 4.172, "c": 8.439}, "sites": [["Sr", "1a", 0, 0, 0], ["Mg", "1b", 0, 0, 0.5], ["Pd", "1d", 0.5, 0.5, 0.5], ["Pd", "4i", 0, 0.5, 0.2807], ["P", "2h", 0.5, 0.5, 0.1349]], "relaxed_in": "r²SCAN", "starting_structure": "a guess, made by putting other elements into another crystal's structure, and relaxing or resizing it with learned potentials"}, "ground_state": {"method": "r²SCAN", "program": "our DFT code", "energy_above_hull_meV_per_atom": 0, "magnetic_order": "none"}, "run_times": {"this_property": ["Our DFT code, r²SCAN single point with Bader charges (9 atoms, 576 k-points): 16 s on 4 vCPUs (AMD EPYC)."]}}